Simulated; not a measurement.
{"material": "Fd-3m Ca₂Nb₂O₇(110) on Pca2₁ ZrO₂(110)", "family": "junctions of semiconductors and insulators", "design": {"substrate": "ZrO2 Pca2_1", "film": "Ca2Nb2O7", "fit": 1}, "method": "One abrupt interface between two stoichiometric slabs in vacuum, at 0 K, with the film strained to the substrate. Indices are on the axes of each space group's standard setting. Each crystal was relaxed beforehand in r²SCAN+rVV10 in VASP. The learned potential PET-MAD ranked its faces and endings, and with D3 chose the arrangement, and but for magnetic metals and some other magnets set the film's thinning and inner displacements and each slab's far face, which DFT holds as they are. r²SCAN+rVV10 in our DFT code (PAW, 480 eV, dipole correction) relaxed up to 6 Å on each side of the interface, and the same atoms of each slab alone, for up to three pairs of endings. The values are those of the pair with the highest work of separation less the cost of its two cuts, which is the potential's less what the bare slabs gain in DFT. Band edges are those of the unstrained bulk crystals in HSE06, plus any spin–orbit shift from r²SCAN in VASP, lined up by the atoms' potentials in each slab's middle, and followed to the interface along any field there.", "check_against_measurements": {"summary": "The valence offsets were compared with published measurements on 103 pairs, whatever face was measured, and the conduction offsets on 40, many of them derived from measured gaps. They were 0.91 and 0.93 eV off (root mean square). Half of the valence offsets were within 0.38 eV, but 19 missed by over 1 eV, and the worst by 3.9 eV. Sorted afterwards, those with a face that is said to be made neutral by a partly filled plane, or with a warning of a field, did no better than predicting no change, and those with a gap of over 6 eV were about 1.2 eV off. The work and the dipole are unchecked. About a fifth of the library was added after this comparison: most of its magnets, ordered alloys and semimetals, every crystal of over 24 atoms, and those with Pr, Nd or a noble gas.", "properties": {"valence offset": {"bar": "missed, with a mean error in a change of 0.92 eV, against a bar of 0.35 and 1.76 for predicting no change", "least_change_taken_as_resolved": "0.95 eV"}, "conduction offset": {"bar": "missed, with a mean error in a change of 0.70 eV, against a bar of 0.35 and 1.42 for predicting no change", "least_change_taken_as_resolved": "0.95 eV"}}}, "known_limit": "Our DFT code often warns that a k-mesh, which is shifted off Γ, lacks the crystal's symmetry. For 107 bulk crystals with that warning, the HSE06 gaps were within 0.1 eV of VASP's. Its effect on the slabs is untested.", "warnings": ["Nothing tests how far the two crystals would react in time, or whether this interface could be grown. Other faces, endings or oxygen contents can give very different values."], "caution": "Some of these results are doubtful; see the notes after them.", "substrate": {"formula": "ZrO2", "space_group": "Pca2_1", "lattice_lengths_A": [5.272, 5.064, 5.085], "face": "(110)", "cells_in_the_ending": 1, "outer_planes_before_relaxing": "ZrO₃, Zr at 0.4 Å, O at 0.9 Å, O at 1.3 Å", "on_the_relaxed_bare_face": "each element's outermost atom lies at a depth of 0.0 Å for O and 0.4 Å for Zr", "hse06_gap_eV": 5.5, "r2scan_rvv10_gap_without_spin_orbit_coupling_eV": 4.39, "spin_orbit_coupling_included": true, "bare_ionisation_energy_eV": 6.95, "bare_electron_affinity_eV": 1.45}, "film": {"formula": "Ca2Nb2O7", "space_group": "Fd-3m", "lattice_lengths_A": [10.415, 10.415, 10.415], "face": "(110)", "cells_in_the_ending": 1, "outer_planes_before_relaxing": "O₂, CaNb at 0.4 Å, O₂ at 0.8 Å, Ca₂Nb₂O₆ at 2.3 Å (the cut goes through a plane of O₄, and leaves it partly filled, with O₂)", "on_the_relaxed_bare_face": "each element's outermost atom lies at a depth of 0.0 Å for O, 0.5 Å for Ca and 0.5 Å for Nb", "note": "The lattice lengths are the unstrained crystal's, and the bare levels the strained film's.", "hse06_gap_eV": 2.93, "r2scan_rvv10_gap_without_spin_orbit_coupling_eV": 2.0, "spin_orbit_coupling_included": true, "bare_ionisation_energy_eV": 6.02, "bare_electron_affinity_eV": 3.09}, "fit": "1 cell of Ca₂Nb₂O₇(110) on 2 of ZrO₂(110), with [1-10] along [1-10], in 74.3 Å² and 230 atoms; the film is strained by −0.7% and −2.3% in the plane and +1.1% along its normal", "values": {"valence_offset_eV": 0.95, "conduction_offset_eV": -1.62, "work_of_separation_J_per_m2": 1.68, "shortest_distance_across_A": 1.87, "interface_dipole_eV": 0.03, "alignment": "straddling (type I), with the lower conduction edge in Ca₂Nb₂O₇ and the higher valence edge in Ca₂Nb₂O₇"}, "standard_errors": {}, "definitions": {"valence_offset_eV": "The film's valence edge less the substrate's.", "conduction_offset_eV": "The film's conduction edge less the substrate's.", "work_of_separation_J_per_m2": "The energy to part the interface into two relaxed slabs, with the film still strained.", "shortest_distance_across_A": "The shortest distance between an atom of the substrate and one of the film.", "interface_dipole_eV": "How far joining raises the film's levels against the substrate's, from where a common vacuum level puts them."}, "search": ["the learned potential PET-MAD, with D3's dispersion, relaxed 32 placings of 2 pairs of endings, and has a work of separation of 1.72 J/m² for this one", "ZrO₂ ends, before relaxing and in one cell of its face, in ZrO₃, Zr at 0.4 Å, O at 0.9 Å, O at 1.3 Å", "Ca₂Nb₂O₇ ends, before relaxing and in one cell of its face, in O₂, CaNb at 0.4 Å, O₂ at 0.8 Å, Ca₂Nb₂O₆ at 2.3 Å (the cut goes through a plane of O₄, and leaves it partly filled, with O₂)"], "other_endings": ["in the same DFT with ZrO₂ ending in O, Zr₂O at 0.6 Å, O₂ at 0.9 Å, ZrO₃ at 2.4 Å, which ranks 0.13 J/m² behind: valence offset +1.21 eV, conduction offset −1.37 eV, dipole +0.17 eV and work of separation 1.69 J/m², with a bare ionisation energy of 7.05 eV for ZrO₂ and Nb–O nearest across (its joined cell's furthest atom, of O, moved 0.76 Å)"], "bonding": "shortest distance across 1.87 Å (Nb–O, the film's atom first); contacts within 1.17 times their covalent radii and 0.7 Å of both atoms' shortest: Nb–O 2.7 per nm² at 1.87–2.21 Å, O–Zr 5.4 per nm² at 2.04–2.19 Å, Ca–O 2.7 per nm² at 2.26–2.39 Å", "structure": {"cell_A": [[0.0, 7.31, 0.0], [-10.171, 0.0, 0.0], [0.0, 0.0, 50.4]], "symbols": "O O O Zr Zr O O Zr Zr O O O O O O Zr Zr O O Zr Zr O O O O O O Zr Zr O O Zr Zr O O O O O O Zr Zr O O Zr Zr O O O O O O Zr Zr O O Zr Zr O O O O O O Zr Zr O O Zr Zr O O O O O O Zr Zr O O Zr Zr O O O O O O Zr Zr O O Zr Zr O O O O O O Zr Zr O O Zr Zr O O O O O O Zr Zr O O Zr Zr O O O O O Ca Nb O O Ca Ca Nb Nb O O O O O O O O O O Ca Ca Nb Nb O O O O Ca Ca Nb Nb O O O O O O O O O O Ca Ca Nb Nb O O O O Ca Ca Nb Nb O O O O O O O O O O Ca Ca Nb Nb O O O O Ca Ca Nb Nb O O O O O O O O O O Ca Ca Nb Nb O O O O Ca Ca Nb Nb O O O O O O O O Ca Nb O O", "substrate_atoms": 120, "positions_from_the_learned_potential_A": [[-3.87, 3.36, 6.52], [-1.64, 0.46, 6.56], [-1.23, 3.26, 6.73], [-5.05, 4.95, 6.97], [-5.15, 1.58, 7.0], [-4.23, 6.87, 7.06], [-1.77, 5.37, 7.88], [-2.53, 3.38, 8.31], [-2.52, 7.21, 8.32], [-3.81, 1.69, 8.63], [-4.31, 4.56, 8.74], [-1.24, 1.62, 8.75], [-3.82, 6.86, 10.13], [-1.82, 3.97, 10.17], [-1.27, 6.76, 10.29], [-5.06, 1.26, 10.44], [-5.1, 5.09, 10.58], [-4.37, 3.1, 11.04], [-1.83, 1.59, 11.49], [-2.53, 6.93, 12.0], [-2.53, 3.4, 12.13], [-3.81, 5.25, 12.25], [-4.38, 0.7, 12.35], [-1.27, 5.11, 12.38], [-3.81, 3.08, 13.8], [-1.83, 0.18, 13.83], [-1.27, 2.94, 13.93], [-5.08, 4.8, 14.05], [-5.08, 1.26, 14.18], [-4.38, 6.6, 14.69], [-1.83, 5.1, 15.14], [-2.53, 3.13, 15.66], [-2.53, 6.9, 15.78], [-3.81, 1.45, 15.91], [-4.38, 4.2, 16.0], [-1.27, 1.31, 16.03], [-3.81, 6.58, 17.45], [-1.83, 3.69, 17.48], [-1.27, 6.45, 17.58], [-5.08, 0.99, 17.71], [-5.08, 4.77, 17.83], [-4.38, 2.8, 18.34], [-1.81, 1.31, 18.81], [-2.51, 6.64, 19.29], [-2.51, 3.12, 19.44], [-3.82, 4.97, 19.55], [-4.32, 0.45, 19.66], [-1.28, 4.8, 19.7], [-3.78, 2.92, 21.19], [-1.78, 7.1, 21.12], [-1.27, 2.66, 21.25], [-5.07, 4.55, 21.31], [-5.06, 1.05, 21.48], [-4.34, 6.32, 22.03], [-1.77, 4.81, 22.7], [-2.45, 2.78, 23.02], [-2.56, 6.69, 23.04], [-3.79, 1.21, 23.1], [-4.33, 4.01, 23.54], [-1.31, 0.97, 23.3], [-8.96, 3.36, 6.52], [-6.73, 0.46, 6.56], [-6.32, 3.26, 6.73], [-10.13, 4.95, 6.97], [-0.07, 1.58, 7.0], [-9.32, 6.87, 7.06], [-6.86, 5.37, 7.88], [-7.62, 3.38, 8.31], [-7.6, 7.21, 8.32], [-8.89, 1.69, 8.63], [-9.4, 4.56, 8.74], [-6.33, 1.62, 8.75], [-8.91, 6.86, 10.13], [-6.91, 3.97, 10.17], [-6.36, 6.76, 10.29], [-10.14, 1.26, 10.44], [-0.02, 5.09, 10.58], [-9.46, 3.1, 11.04], [-6.92, 1.59, 11.49], [-7.62, 6.93, 12.0], [-7.62, 3.4, 12.13], [-8.9, 5.25, 12.25], [-9.46, 0.7, 12.35], [-6.36, 5.11, 12.38], [-8.9, 3.08, 13.8], [-6.92, 0.18, 13.83], [-6.36, 2.94, 13.93], [-10.16, 4.8, 14.05], [-10.16, 1.26, 14.18], [-9.46, 6.6, 14.69], [-6.92, 5.1, 15.14], [-7.62, 3.13, 15.66], [-7.62, 6.9, 15.78], [-8.9, 1.45, 15.91], [-9.46, 4.2, 16.0], [-6.36, 1.31, 16.03], [-8.9, 6.58, 17.45], [-6.92, 3.69, 17.48], [-6.36, 6.45, 17.58], [-10.16, 0.99, 17.71], [-10.16, 4.77, 17.83], [-9.46, 2.8, 18.34], [-6.91, 1.29, 18.79], [-7.66, 6.63, 19.27], [-7.63, 3.1, 19.4], [-8.89, 4.94, 19.54], [-9.46, 0.4, 19.65], [-6.35, 4.83, 19.69], [-8.9, 2.75, 21.04], [-6.8, 7.1, 21.08], [-6.35, 2.72, 21.16], [-10.16, 4.48, 21.5], [-0.02, 0.95, 21.54], [-9.35, 6.3, 21.94], [-6.69, 4.8, 22.71], [-7.72, 2.8, 22.86], [-7.57, 6.77, 22.92], [-8.84, 1.1, 23.11], [-9.32, 3.91, 23.23], [-6.35, 1.09, 23.18], [-6.17, 3.23, 43.88], [-6.17, 6.22, 43.87], [-4.98, 1.06, 43.38], [-5.24, 4.72, 43.39], [-3.62, 6.11, 43.15], [-3.62, 3.35, 43.15], [-7.61, 6.59, 41.72], [-7.61, 2.86, 41.71], [-2.57, 6.46, 41.61], [-2.57, 2.99, 41.62], [-6.13, 1.07, 41.62], [-8.62, 4.72, 41.44], [-1.69, 4.73, 41.75], [-2.74, 1.07, 42.04], [-5.7, 4.72, 41.58], [-9.21, 1.07, 41.62], [-3.75, 6.2, 40.21], [-1.14, 6.93, 40.34], [-1.14, 2.52, 40.34], [-3.75, 3.25, 40.22], [-10.07, 4.72, 39.82], [-5.15, 1.07, 39.64], [-5.12, 4.72, 39.68], [-10.03, 1.07, 40.0], [-6.24, 3.26, 39.36], [-8.8, 2.48, 39.33], [-8.8, 6.97, 39.33], [-6.24, 6.18, 39.36], [-2.5, 2.9, 37.91], [-2.5, 6.55, 37.91], [-7.59, 2.9, 37.91], [-7.58, 6.55, 37.91], [-1.22, 4.72, 37.91], [-3.78, 1.07, 37.91], [-6.88, 1.07, 37.91], [-8.29, 4.73, 37.91], [-0.65, 1.07, 37.91], [-4.35, 4.72, 37.91], [-8.86, 2.5, 36.47], [-6.31, 3.3, 36.47], [-6.32, 6.15, 36.47], [-8.85, 6.96, 36.47], [-5.04, 1.07, 36.05], [-10.13, 4.72, 36.05], [-10.13, 1.07, 36.05], [-5.04, 4.72, 36.05], [-1.23, 6.95, 35.63], [-3.77, 6.15, 35.63], [-3.77, 3.3, 35.63], [-1.23, 2.49, 35.63], [-7.59, 6.55, 34.19], [-7.58, 2.9, 34.19], [-2.5, 6.55, 34.19], [-2.5, 2.9, 34.19], [-6.3, 1.07, 34.19], [-8.87, 4.72, 34.19], [-1.79, 4.72, 34.19], [-3.21, 1.07, 34.19], [-5.73, 4.72, 34.19], [-9.44, 1.06, 34.19], [-3.77, 6.15, 32.75], [-1.23, 6.95, 32.75], [-1.23, 2.49, 32.75], [-3.77, 3.3, 32.75], [-10.13, 4.72, 32.33], [-5.04, 1.07, 32.33], [-5.04, 4.72, 32.33], [-10.13, 1.07, 32.33], [-6.31, 3.3, 31.9], [-8.86, 2.5, 31.91], [-8.85, 6.96, 31.9], [-6.32, 6.15, 31.91], [-2.43, 2.89, 30.55], [-2.41, 6.63, 30.53], [-7.66, 2.98, 30.51], [-7.56, 6.65, 30.5], [-1.21, 4.75, 30.47], [-3.74, 1.09, 30.53], [-6.83, 1.09, 30.46], [-8.27, 4.74, 30.51], [-0.64, 1.09, 30.49], [-4.37, 4.75, 30.44], [-8.85, 2.47, 29.09], [-6.33, 3.29, 28.98], [-6.36, 6.09, 29.0], [-8.89, 6.91, 29.09], [-5.01, 1.15, 28.71], [-10.13, 4.77, 28.56], [-10.01, 1.02, 28.45], [-5.11, 4.66, 28.65], [-1.3, 7.09, 28.09], [-3.9, 6.29, 28.22], [-3.69, 3.32, 28.33], [-1.05, 2.59, 28.03], [-7.63, 6.63, 26.92], [-7.71, 2.8, 26.9], [-2.72, 6.6, 26.86], [-2.44, 3.0, 26.88], [-6.25, 1.08, 26.91], [-8.6, 4.73, 27.07], [-1.89, 4.88, 26.88], [-3.26, 1.2, 26.81], [-5.24, 4.58, 26.57], [-9.26, 1.01, 26.81], [-3.35, 6.47, 25.05], [-2.3, 2.95, 25.05], [-5.11, 0.98, 25.08], [-5.66, 4.63, 24.71], [-6.78, 3.16, 24.79], [-6.58, 6.31, 24.78]], "relaxed_positions_A": [[-3.87, 3.36, 6.52], [-1.64, 0.46, 6.56], [-1.23, 3.26, 6.73], [-5.05, 4.95, 6.97], [-5.15, 1.58, 7.0], [-4.23, 6.87, 7.06], [-1.77, 5.37, 7.88], [-2.53, 3.38, 8.31], [-2.52, 7.21, 8.32], [-3.81, 1.69, 8.63], [-4.31, 4.56, 8.74], [-1.24, 1.62, 8.75], [-3.82, 6.86, 10.13], [-1.82, 3.97, 10.17], [-1.27, 6.76, 10.29], [-5.06, 1.26, 10.44], [-5.1, 5.09, 10.58], [-4.37, 3.1, 11.04], [-1.83, 1.59, 11.49], [-2.53, 6.93, 12.0], [-2.53, 3.4, 12.13], [-3.81, 5.25, 12.25], [-4.38, 0.7, 12.35], [-1.27, 5.11, 12.38], [-3.81, 3.08, 13.8], [-1.83, 0.18, 13.83], [-1.27, 2.94, 13.93], [-5.08, 4.8, 14.05], [-5.08, 1.26, 14.18], [-4.38, 6.6, 14.69], [-1.83, 5.1, 15.14], [-2.53, 3.13, 15.66], [-2.53, 6.9, 15.78], [-3.81, 1.45, 15.91], [-4.38, 4.2, 16.0], [-1.27, 1.31, 16.03], [-3.81, 6.58, 17.45], [-1.83, 3.69, 17.48], [-1.27, 6.45, 17.58], [-5.08, 0.99, 17.71], [-5.08, 4.77, 17.83], [-4.38, 2.8, 18.34], [-1.81, 1.31, 18.81], [-2.52, 6.63, 19.29], [-2.52, 3.11, 19.44], [-3.82, 4.97, 19.55], [-4.32, 0.45, 19.67], [-1.28, 4.8, 19.7], [-3.79, 2.91, 21.19], [-1.79, 7.1, 21.12], [-1.27, 2.65, 21.26], [-5.07, 4.55, 21.31], [-5.07, 1.05, 21.48], [-4.35, 6.31, 22.04], [-1.77, 4.81, 22.7], [-2.46, 2.78, 23.02], [-2.57, 6.69, 23.04], [-3.79, 1.21, 23.1], [-4.32, 4.0, 23.55], [-1.31, 0.96, 23.3], [-8.96, 3.36, 6.52], [-6.73, 0.46, 6.56], [-6.32, 3.26, 6.73], [-10.13, 4.95, 6.97], [-0.07, 1.58, 7.0], [-9.32, 6.87, 7.06], [-6.86, 5.37, 7.88], [-7.62, 3.38, 8.31], [-7.6, 7.21, 8.32], [-8.89, 1.69, 8.63], [-9.4, 4.56, 8.74], [-6.33, 1.62, 8.75], [-8.91, 6.86, 10.13], [-6.91, 3.97, 10.17], [-6.36, 6.76, 10.29], [-10.14, 1.26, 10.44], [-0.02, 5.09, 10.58], [-9.46, 3.1, 11.04], [-6.92, 1.59, 11.49], [-7.62, 6.93, 12.0], [-7.62, 3.4, 12.13], [-8.9, 5.25, 12.25], [-9.46, 0.7, 12.35], [-6.36, 5.11, 12.38], [-8.9, 3.08, 13.8], [-6.92, 0.18, 13.83], [-6.36, 2.94, 13.93], [-10.16, 4.8, 14.05], [-10.16, 1.26, 14.18], [-9.46, 6.6, 14.69], [-6.92, 5.1, 15.14], [-7.62, 3.13, 15.66], [-7.62, 6.9, 15.78], [-8.9, 1.45, 15.91], [-9.46, 4.2, 16.0], [-6.36, 1.31, 16.03], [-8.9, 6.58, 17.45], [-6.92, 3.69, 17.48], [-6.36, 6.45, 17.58], [-10.16, 0.99, 17.71], [-10.16, 4.77, 17.83], [-9.46, 2.8, 18.34], [-6.91, 1.29, 18.81], [-7.66, 6.63, 19.28], [-7.63, 3.1, 19.41], [-8.89, 4.95, 19.54], [-9.46, 0.4, 19.65], [-6.35, 4.83, 19.69], [-8.91, 2.76, 21.05], [-6.81, 7.08, 21.1], [-6.35, 2.72, 21.18], [-10.16, 4.49, 21.49], [-0.02, 0.95, 21.53], [-9.36, 6.3, 21.94], [-6.67, 4.8, 22.73], [-7.73, 2.8, 22.87], [-7.59, 6.76, 22.95], [-8.85, 1.11, 23.11], [-9.3, 3.94, 23.24], [-6.36, 1.07, 23.19], [-6.17, 3.22, 43.89], [-6.17, 6.21, 43.88], [-4.97, 1.05, 43.39], [-5.24, 4.71, 43.4], [-3.61, 6.1, 43.16], [-3.61, 3.33, 43.16], [-7.6, 6.58, 41.73], [-7.6, 2.85, 41.72], [-2.57, 6.45, 41.63], [-2.57, 2.98, 41.63], [-6.13, 1.06, 41.63], [-8.61, 4.71, 41.45], [-1.69, 4.72, 41.76], [-2.73, 1.06, 42.05], [-5.69, 4.71, 41.59], [-9.2, 1.06, 41.63], [-3.75, 6.19, 40.22], [-1.14, 6.92, 40.36], [-1.13, 2.51, 40.35], [-3.75, 3.24, 40.23], [-10.07, 4.71, 39.84], [-5.14, 1.06, 39.65], [-5.11, 4.71, 39.7], [-10.03, 1.06, 40.01], [-6.24, 3.25, 39.37], [-8.8, 2.47, 39.34], [-8.8, 6.95, 39.34], [-6.24, 6.17, 39.37], [-2.49, 2.89, 37.92], [-2.49, 6.54, 37.93], [-7.58, 2.89, 37.93], [-7.58, 6.54, 37.93], [-1.21, 4.71, 37.92], [-3.78, 1.06, 37.93], [-6.87, 1.06, 37.92], [-8.29, 4.72, 37.93], [-0.64, 1.06, 37.93], [-4.35, 4.71, 37.93], [-8.85, 2.49, 36.48], [-6.31, 3.29, 36.49], [-6.31, 6.14, 36.48], [-8.85, 6.95, 36.48], [-5.04, 1.06, 36.06], [-10.12, 4.71, 36.06], [-10.12, 1.06, 36.06], [-5.04, 4.71, 36.06], [-1.22, 6.94, 35.64], [-3.77, 6.14, 35.64], [-3.76, 3.29, 35.64], [-1.23, 2.48, 35.64], [-7.58, 6.54, 34.2], [-7.58, 2.89, 34.2], [-2.5, 6.54, 34.2], [-2.49, 2.89, 34.2], [-6.3, 1.06, 34.2], [-8.86, 4.71, 34.2], [-1.79, 4.71, 34.2], [-3.2, 1.06, 34.2], [-5.73, 4.71, 34.2], [-9.43, 1.05, 34.2], [-3.77, 6.14, 32.76], [-1.22, 6.94, 32.76], [-1.23, 2.48, 32.76], [-3.76, 3.29, 32.76], [-10.12, 4.71, 32.34], [-5.04, 1.06, 32.34], [-5.04, 4.71, 32.34], [-10.12, 1.06, 32.34], [-6.31, 3.29, 31.92], [-8.85, 2.48, 31.92], [-8.85, 6.95, 31.92], [-6.31, 6.14, 31.92], [-2.42, 2.88, 30.55], [-2.42, 6.6, 30.54], [-7.65, 2.95, 30.51], [-7.56, 6.61, 30.5], [-1.2, 4.74, 30.48], [-3.74, 1.08, 30.55], [-6.83, 1.07, 30.47], [-8.27, 4.73, 30.52], [-0.63, 1.07, 30.5], [-4.37, 4.74, 30.45], [-8.85, 2.47, 29.1], [-6.32, 3.29, 29.0], [-6.35, 6.08, 29.01], [-8.89, 6.9, 29.1], [-5.01, 1.14, 28.73], [-10.12, 4.77, 28.58], [-10.02, 1.01, 28.45], [-5.09, 4.65, 28.64], [-1.29, 7.08, 28.08], [-3.89, 6.28, 28.24], [-3.68, 3.3, 28.35], [-1.05, 2.58, 28.03], [-7.62, 6.61, 26.94], [-7.7, 2.79, 26.91], [-2.73, 6.62, 26.86], [-2.43, 3.03, 26.89], [-6.23, 1.08, 26.92], [-8.59, 4.72, 27.07], [-1.9, 4.88, 26.89], [-3.26, 1.2, 26.82], [-5.22, 4.57, 26.57], [-9.25, 1.0, 26.82], [-3.36, 6.46, 25.05], [-2.3, 2.93, 25.06], [-5.12, 0.99, 25.08], [-5.66, 4.63, 24.7], [-6.76, 3.15, 24.8], [-6.59, 6.3, 24.8]], "largest_force_eV_per_A": 0.009}, "notes_on_the_results": {"warnings": ["Ca₂Nb₂O₇'s bare levels, and so the dipole, are those of its partly filled plane, and may be far from a real surface's. So may the line-up, where the crystals hardly bond.", "The joined cell has rearranged, moving an atom of O in Ca₂Nb₂O₇ by 1.5 Å, and another search could end elsewhere.", "The crystals have begun to react or mix, and the values include that. These atoms have lost at least half of their shortest bonds to their own crystal, and are bonded to the other: 2 O of Ca₂Nb₂O₇ (from Nb to Zr)."]}, "run_times": ["structure search with the learned potential PET-MAD and D3 (230 atoms): 754 s on 16 vCPUs (AMD EPYC).", "r²SCAN+rVV10 potentials and edges of a bulk crystal in our DFT code, 2 runs (12 to 22 atoms): 8 to 12 s each on 16 vCPUs (AMD EPYC, Intel Xeon).", "HSE06 band edges of a bulk crystal in our DFT code (12 atoms): 8 s on 16 vCPUs (AMD EPYC).", "HSE06 band edges of a bulk crystal in our DFT code (22 atoms): 11 s on 60 vCPUs (AMD EPYC).", "r²SCAN+rVV10 relaxation of a slab in our DFT code, 5 runs (110 to 230 atoms): 77 to 604 s each on 16 vCPUs (AMD EPYC, Intel Xeon).", "r²SCAN+rVV10 single point of a slab in our DFT code, 5 runs (110 to 230 atoms): 54 to 359 s each on 16 vCPUs (AMD EPYC, Intel Xeon)."]}